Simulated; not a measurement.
{"formula": "Nb15MoO41", "space_group": "C2", "property": "band gap", "method": {"name": "HSE06, without phonons or spin–orbit coupling", "program": "dft", "known_error": "In our tests HSE06 and r²SCAN disagreed on which magnets are half-metals, as on Co₂MnSi and Co₂FeSi, and we have no test of one spin's gap against measurement."}, "notes": ["HSE06 exaggerates a metal's splitting of the spins, and can make a half-metal of one that really has no such gap, or no moments.", "The calculation keeps the crystal's symmetry, so it could miss a gap that needs orbitals or charges to order, or atoms to pair.", "The remaining notes are on the crystal's structure and ground state.", "Without a U, r²SCAN can turn an insulating oxide or halide with moments into a metal.", "r²SCAN can give a metal moments that are too large, or that the real one lacks, and can choose the wrong order."], "caution": "The crystal's structure or ground state is in some doubt; see the notes after the results.", "values": {"band_gap_eV": 0.0, "gap_of_one_spin_eV": 3.48, "sizes_of_the_largest_moments_within_atomic_spheres_μB": {"O": 0.17}}, "structure": {"cell": {"a": 22.409, "b": 3.837, "c": 20.352, "beta": 114.57}, "sites": [["Nb", "2a", 0, 0, 0], ["Nb", "4c", 0.0029, 0.9735, 0.269], ["Nb", "4c", 0.0992, 0.4772, 0.686], ["Nb", "4c", 0.1341, 0.9367, 0.1941], ["Nb", "4c", 0.1309, 0.9723, 0.9248], ["Nb", "4c", 0.1391, 0.9635, 0.4635], ["Nb", "4c", 0.2295, 0.468, 0.61], ["Nb", "4c", 0.2351, 0.4717, 0.8807], ["Mo", "2b", 0, 0.2198, 0.5], ["O", "2a", 0, 0.4807, 0], ["O", "4c", 0.0131, 0.4728, 0.7175], ["O", "4c", 0.0196, 0.4713, 0.5787], ["O", "4c", 0.0676, 0.966, 0.0992], ["O", "4c", 0.0686, 0.9689, 0.2388], ["O", "4c", 0.0682, 0.972, 0.8244], ["O", "4c", 0.0701, 0.9709, 0.5119], ["O", "4c", 0.0697, 0.9757, 0.9619], ["O", "4c", 0.0702, 0.9695, 0.3754], ["O", "4c", 0.0744, 0.9736, 0.6856], ["O", "4c", 0.1384, 0.4605, 0.2018], ["O", "4c", 0.1505, 0.4683, 0.4927], ["O", "4c", 0.1507, 0.4721, 0.9172], ["O", "4c", 0.1554, 0.4719, 0.6412], ["O", "4c", 0.1584, 0.4724, 0.78], ["O", "4c", 0.2056, 0.9718, 0.0218], ["O", "4c", 0.2055, 0.9678, 0.159], ["O", "4c", 0.2077, 0.9704, 0.4349], ["O", "4c", 0.2084, 0.9659, 0.2994], ["O", "4c", 0.2107, 0.9688, 0.583], ["O", "4c", 0.2128, 0.9718, 0.8849]], "relaxed_in": "r²SCAN", "starting_structure": "a guess, made by putting other elements into another crystal's structure, and relaxing or resizing it with learned potentials"}, "ground_state": {"method": "r²SCAN", "program": "dft", "energy_above_hull_meV_per_atom": 23, "band_gap_eV": 0.0, "magnetic_order": "ferromagnetic", "kind_of_order_is_decided_in_this_method": false}, "notes_on_the_results": {"notes": ["It is a half-metal in HSE06: the majority spin has a gap of 3.48 eV, with the Fermi level about 0.3 eV above the gap's lower edge.", "In r²SCAN it is a half-metal too.", "The remaining notes are on the crystal's structure and ground state.", "The magnetic order is undecided, since a rougher run with opposed spins, which are slight within the atomic spheres, ended near or below parallel spins and wasn't followed up.", "The ground state's Fermi level lies about 0.3 eV below a gap of about 2.1 eV, with 1 hole between them for every 57 atoms. A functional without exact exchange, or a high symmetry, can spread out a carrier that the real crystal traps."]}, "run_times": {"this_property": ["HSE06 single point with band energies (57 atoms, 12 k-points, bands at 6 k-points, spin-polarised): 21 min on 32 vCPUs (AMD EPYC).", "PBEsol+U single point (57 atoms, 5 k-points, spin-polarised): 61 s on 4 vCPUs (AMD EPYC).", "HSE06 single point (57 atoms, 12 k-points, spin-polarised): 9.8 min on 32 vCPUs (AMD EPYC).", "Together these used 17 vCPU-hours."]}}